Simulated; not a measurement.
{"series": "Pairs of Be on a site of Ga with a defect on a site of O in β-Ga2O3, at the charge +1", "what_changes": "the partner", "about": "These values are gathered from the members' own records, and the series may have further members that aren't given here. A pair of members is compared in the methods that have both. The methods disagree on it if two put it in opposite orders, each by more than any stated margin, and it's otherwise too close to tell if one is within that margin. Signs are counted likewise. A percentage is null where the mean size is within the margin. Agreement between methods doesn't show that they're right.", "quantities": [{"quantity": "the relaxation volume with the Fermi level tied to the conduction band's edge, in Å³", "methods_and_checks": ["Plane-wave PAW DFT, from supercells' stresses, with each method on its own lattice. Against measurements, and as a share of their mean size, HSE06 missed the volumes of 12 dopants in Si, Ge, GaAs and diamond by 20% on average, the pressure shifts of 16 levels in Si, Ge, GaAs and InP by 19%, and the traceless dipoles of 6 defects in Si and diamond by 26%, with every clear sign right. Most of those levels' shifts are largely the band's own. No other host was checked, and so no oxide or nitride."], "members": [{"member": "C on a site of O", "HSE06": 11.5, "DD-r²SCAN": 10.8, "r²SCAN": 10.8}, {"member": "Cl on a site of O", "HSE06": 10.7, "DD-r²SCAN": 11.0, "r²SCAN": 10.0}, {"member": "F on a site of O", "HSE06": 2.8, "DD-r²SCAN": 2.8, "r²SCAN": 1.6}, {"member": "S on a site of O", "HSE06": 8.9, "DD-r²SCAN": 8.8, "r²SCAN": 8.7}, {"member": "a vacancy of O", "HSE06": 2.6, "DD-r²SCAN": 2.5, "r²SCAN": 2.2}], "agreement": {"margin": 0.7, "all methods": {"on_each_member's_sign": {"agree": 5, "disagree": 0}, "on_each_pair's_order": {"agree": 8, "disagree": 0, "too_close_to_tell": 2}}, "DD-r²SCAN against HSE06": {"on_each_member's_sign": {"agree": 5, "disagree": 0}, "on_each_pair's_order": {"agree": 8, "disagree": 0, "too_close_to_tell": 2}, "mean_difference": -0.12, "mean_absolute_difference_as_percent_of_the_mean_size": 3.3, "mean_absolute_difference_in_changes_between_members_as_percent_of_their_mean_size": 8.2}, "r²SCAN against HSE06": {"on_each_member's_sign": {"agree": 5, "disagree": 0}, "on_each_pair's_order": {"agree": 9, "disagree": 0, "too_close_to_tell": 1}, "mean_difference": -0.64, "mean_absolute_difference_as_percent_of_the_mean_size": 8.8, "mean_absolute_difference_in_changes_between_members_as_percent_of_their_mean_size": 8.9}}}]}